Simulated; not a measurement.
{"formula": "AcP2", "space_group": "Cc", "property": "electric field gradients and quadrupole couplings", "method": {"name": "r²SCAN+rVV10", "program": "dft", "known_error": "In our tests on 74 crystals, 83 quadrupole couplings of various elements lay typically 10% from the measured ones, and within 25% four times in five, though small ones can be far off."}, "notes": ["The gradients are for atoms at rest. Vzz is the tensor's principal value of largest size. A site's number counts its element's sites in the structure's order.", "The values leave out spin–orbit coupling."], "caution": "Some of these results are doubtful; see the notes after them.", "structure": {"cell": {"a": 12.892, "b": 14.434, "c": 9.112, "beta": 134.51}, "sites": [["Ac", "4a", 0, 0.0359, 0], ["Ac", "4a", 0.101, 0.4562, 0.9136], ["Ac", "4a", 0.1732, 0.2301, 0.7484], ["Ac", "4a", 0.3754, 0.1898, 0.5518], ["P", "4a", 0.0576, 0.1359, 0.3482], ["P", "4a", 0.2042, 0.3806, 0.3225], ["P", "4a", 0.2909, 0.1307, 0.1413], ["P", "4a", 0.3101, 0.037, 0.9534], ["P", "4a", 0.3198, 0.3725, 0.6525], ["P", "4a", 0.3942, 0.3676, 0.1064], ["P", "4a", 0.4542, 0.2437, 0.2974], ["P", "4a", 0.4591, 0.1137, 0.9583]], "relaxed_in": "r²SCAN+rVV10", "starting_structure": "a guess, made by putting other elements into another crystal's structure, and relaxing or resizing it with learned potentials"}, "values": {"sites": {"Ac1": {"Vzz_1e21_V_per_m2": 16.8, "asymmetry": 0.82, "Vzz_axis": "at 89° to its shortest bond (to P)"}, "Ac2": {"Vzz_1e21_V_per_m2": 12.8, "asymmetry": 0.86, "Vzz_axis": "at 48° to its shortest bond (to P)"}, "Ac3": {"Vzz_1e21_V_per_m2": 4.8, "asymmetry": 0.52, "Vzz_axis": "at 79° to its shortest bond (to P)"}, "Ac4": {"Vzz_1e21_V_per_m2": 10.2, "asymmetry": 0.91, "Vzz_axis": "at 86° to its shortest bond (to P)"}, "P1": {"Vzz_1e21_V_per_m2": 9.25, "asymmetry": 0.26}, "P2": {"Vzz_1e21_V_per_m2": 8.67, "asymmetry": 0.04}, "P3": {"Vzz_1e21_V_per_m2": 9.4, "asymmetry": 0.94}, "P4": {"Vzz_1e21_V_per_m2": -11.7, "asymmetry": 0.88}, "P5": {"Vzz_1e21_V_per_m2": -11.7, "asymmetry": 0.5}, "P6": {"Vzz_1e21_V_per_m2": 10.0, "asymmetry": 0.02}, "P7": {"Vzz_1e21_V_per_m2": -11.0, "asymmetry": 0.56}, "P8": {"Vzz_1e21_V_per_m2": 9.36, "asymmetry": 0.19}}}, "ground_state": {"method": "r²SCAN+rVV10", "program": "dft", "energy_above_hull_meV_per_atom": 0, "magnetic_order": "none"}, "notes_on_the_results": {"notes": ["We haven't compared a gradient at Ac1, Ac2, Ac3 and Ac4 with measurement, so the known error doesn't cover it.", "Where the asymmetry is near 1, Vzz's sign and axis say little.", "The remaining notes are on the crystal's structure and ground state.", "Learned potentials relaxed some other structures of this formula and put them higher, and DFT didn't calculate them, so one may still be lower.", "At its size, the gap in r²SCAN+rVV10 is typically 20 to 40% too narrow, by our tests, and can be under half the real one."]}, "run_times": {"this_property": ["r²SCAN+rVV10 single point with electric field gradients (24 atoms, 4×4×4 k-mesh): 48 s on 16 vCPUs (Intel Xeon)."]}}